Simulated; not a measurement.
{"formula": "Li(NH3)At", "space_group": "P2_1", "property": "orbital make-up of the electronic states", "method": {"name": "r²SCAN+rVV10, with Löwdin's projections of the states", "program": "our DFT code", "known_error": "In our tests on 61 crystals, our DFT code and VASP agreed within 0.05 eV on a centre and 1 point on a share nine times in ten, but another choice of orbitals often changes a share by 10 to 60% of itself, and typically moves a centre by 0.1 eV, or by 0.3 for an early metal's d and 0.7 for a metal's p."}, "notes": ["Our DFT code projects the states on free atoms' orbitals, made orthogonal by Löwdin's method, and our own script averages over energy, so counts and shares are approximate.", "A shell's centre is the mean energy of the middle 80% of its filled states, over all its element's atoms, and its marks are the means around their 10% and 90% points. Its count includes its share of the bonds, so a formally empty shell has one too.", "What a shell has below the lowest energy that is counted, as in the 2s bands of N, O and F, is left out, so its count can be short.", "Energies are from the valence-band top, and states are counted down to −12 eV. A shell may have gaps between its marks, so its centre is a mean and needn't be a level. Weight in a distant band can pull a mark far out, and the centre too.", "The shares of the highest filled and the lowest empty state are means over any states that are degenerate with them. Those within 0.3 eV can differ, since a flatter band nearby can outweigh that state.", "These states are calculated without spin–orbit coupling, which would split At 6p.", "The remaining notes are on the crystal's structure and ground state.", "Nearly all the compounds of At from which the hull is built are copies of like elements' compounds, so a missing competing phase is likelier than usual.", "Spin–orbit coupling, left out unless a result names it, is strong in At. In our r²SCAN tests it raised four astatides' formation energies by 0.2 eV per At atom, lowered KAtF₄'s by as much, and narrowed the astatides' gaps by up to 0.9 eV.", "The gap in r²SCAN+rVV10 is typically 20 to 30% too narrow, by our tests.", "With spin–orbit coupling a gap in r²SCAN+rVV10 is usually too narrow, so it needn't be nearer the real one than the gap without."], "caution": "Some of these results are doubtful; see the notes after them.", "values": {"filled_shells": {"N 2p": {"electrons_per_atom": 4.4, "centre_eV": -4.91, "lower_mark_eV": -6.6, "upper_mark_eV": -2.0}, "H 1s": {"electrons_per_atom": 0.5, "centre_eV": -6.47, "lower_mark_eV": -6.6, "upper_mark_eV": -5.6}, "At 6p": {"electrons_per_atom": 5.7, "centre_eV": -0.71, "lower_mark_eV": -1.4, "upper_mark_eV": -0.2}}, "shares_within_0.3_eV_of_the_valence_band_top_percent": {"At 6p": 96, "N 2p": 3, "the rest": 1}, "shares_within_0.3_eV_of_the_conduction_band_bottom_percent": {"H 1s": 15, "At 6p": 3, "N 2p": 1, "the rest": 82}, "shares_of_the_highest_filled_state_percent": {"At 6p": 99, "N 2p": 1, "the rest": 1}, "shares_of_the_lowest_empty_state_percent": {"H 1s": 15, "the rest": 85}}, "structure": {"cell": {"a": 4.663, "b": 6.009, "c": 7.603, "beta": 107.68}, "sites": [["Li", "2a", 0.1721, 0, 0.345], ["N", "2a", 0.0728, 0.7693, 0.1469], ["H", "2a", 0.1113, 0.615, 0.2045], ["H", "2a", 0.146, 0.2698, 0.9336], ["H", "2a", 0.1969, 0.7784, 0.0576], ["At", "2a", 0.35, 0.7818, 0.6996]], "relaxed_in": "r²SCAN+rVV10", "starting_structure": "a guess, made by putting other elements into another crystal's structure, with its cell estimated from like compounds, by learned potentials and a fit to DFT's volumes"}, "ground_state": {"method": "r²SCAN+rVV10", "program": "our DFT code", "energy_above_hull_meV_per_atom": 0, "magnetic_order": "none"}, "notes_on_the_results": {"notes": ["The rest of the states lies in shells that aren't named, such as most elements' outer s, or in no orbital, as between the atoms. At the conduction-band bottom it is so large that the named shells are a poor description. Most metals' empty p shells aren't projected on, so their neighbours' counts and shares take in part of that weight.", "The remaining notes are on the crystal's structure and ground state.", "The crystal's structure is within 0.1 Å of space group Cmc2_1."]}, "run_times": {"this_property": ["Our DFT code, r²SCAN+rVV10 single point with density of states (12 atoms, 96 k-points, 936-point k-mesh for the density of states): 42 s on 16 vCPUs (Intel Xeon)."]}}